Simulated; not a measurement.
{"formula": "Mn2AuSe4", "space_group": "Fd-3m", "property": "magnetocrystalline anisotropy and orbital moments", "method": {"name": "r²SCAN with spin–orbit coupling, by second variation with a local stand-in for r²SCAN's exchange–correlation kernel in the spins' response", "program": "dft", "known_error": "We haven't tested its orbital moments against measurements."}, "notes": ["Orbital moments are means over a site's atoms, within atomic spheres, in second variation, and positive where parallel to the atom's spin.", "The finest k-mesh has 125 points, with 170 empty bands and a smearing of 0.1 eV.", "The remaining notes are on the crystal's structure and ground state.", "Without a U, r²SCAN can turn an insulating sulfide or selenide with moments into a metal, as r²SCAN did GaV₄S₈ in our tests, though most such metals had no gap in HSE06 either.", "r²SCAN can give a metal moments that are too large, or that the real one lacks, and can choose the wrong order."], "caution": "The crystal's structure or ground state is in some doubt; see the notes after the results.", "structure": {"origin_choice": 2, "cell": {"a": 10.72}, "sites": [["Au", "8a", 0.125, 0.125, 0.125], ["Mn", "16d", 0.5, 0.5, 0.5], ["Se", "32e", 0.2619, 0.2619, 0.2619]], "relaxed_in": "r²SCAN", "starting_structure": "a guess, made by putting other elements into a structure that a learned potential had relaxed, and scaling its cell"}, "values": {"anisotropy_constant_MJ_per_m3": null, "spin_magnetisation_T": 0.53, "orbital_moments_μB": {"spins along a": {"Au": 0.051, "Mn": 0.013, "Se": 0.007}}}, "ground_state": {"method": "r²SCAN", "program": "dft", "energy_above_hull_meV_per_atom": 42, "magnetic_order": "ferromagnetic"}, "notes_on_the_results": {"notes": ["Spin–orbit coupling is added to the collinear state by second variation. In r²SCAN the spin moments within atomic spheres are Au −0.13, Mn 3.78, Se −0.16 μB.", "The crystal and its order are cubic, so to second order in the coupling no direction is favoured. The fourth-order constant that is left isn't calculated. In a metal it is usually some hundredths of a MJ/m³, but can be much more where an atom has a large orbital moment.", "The remaining notes are on the crystal's structure and ground state.", "The Mn ions lie on a symmetry axis and, by a rough count from the net moment, may have their d level partly filled, and no run started from a Jahn–Teller distortion that alternates from ion to ion. So r²SCAN could have missed a gap that needs such a distortion, or an order of the orbitals or charges."]}, "run_times": {"this_property": ["r²SCAN single point with force-theorem magnetic anisotropy (14 atoms, 5×5×5 k-mesh, spin-polarised): 96 s on 4 vCPUs (Intel Xeon)."]}}